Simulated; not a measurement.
{"property": "segregation of a dopant, solute or vacancy to a planar fault", "host": "GaAs", "host_structure": "zinc-blende", "fault": "extrinsic stacking fault on (1 1 1)", "guest": "Zn on a site of Ga, at a charge of −1", "series": ["Guests on sites of Ga at the extrinsic stacking fault on (1 1 1) in zinc-blende GaAs"], "definition": "A segregation energy is that of the cell with the guest at a site, less that with it at the reference, 11.1 Å from the fault's middle. A negative one means that the fault binds the guest. The cell has a uniform background of opposite charge, and no free carriers. The record is for this charge alone, which needn't be the stable one. The fault is polar: in r²SCAN an electron's potential energy steps by +0.003 eV across it, as the height rises towards the cation face. So a negative guest lies 0.003 eV higher anywhere above the fault, until free carriers screen the step. Its energies are shifted to count from the crystal on the other side, with the repeated cell's own field taken out. Every method takes r²SCAN's step, so they agree more than they otherwise would. ", "method": "r²SCAN in VASP 6.6.1, with plane waves and PAW, in a fixed periodic cell of 168 sites, in which the faults lie 23 Å apart and the guest 13.9 Å from its images. The learned potential PET-MAD, which knows no charge, relaxed 24 starts, with the guest or its neighbours pushed off each site. r²SCAN relaxed every atom, from each ideal site, shaken and without symmetry. It took the PAW files As, Ga and Zn, and our own optimiser moved the atoms. Any Bader charges are critic2's, on VASP's grid, and any moments are within the PAW spheres. The plane waves had a cutoff of 350 eV, with Gaussian smearing of 0.01 eV, and energies are taken to zero width. The k-mesh was 2×2×1, shifted off Γ. Each final structure was run with and without spin, unless it had closed shells and a gap of over 0.4 eV, and the lower state kept. HSE06 and PBEsol repeated the main sites as single points on r²SCAN's structures, at 350 and 350 eV. The structures were scaled by 1.002 for PBEsol, which brings the pure host to that functional's own volume. HSE06 began from r²SCAN's spin, at the one k-point (¼, ¼, ¼) and with a coarser grid for the orbitals, and its energies add r²SCAN's change from those to its own mesh and grid. There is no spin–orbit coupling, and no vibration or temperature. Neighbours are listed out to 3.00 Å, or to 1.22 times the nearest one's distance if that is more. The clean fault's and the perfect crystal's values are from smaller cells, with their own meshes and cutoffs. VASP's warning BRMIX is harmless where it comes from starting a charged cell with neutral atoms' densities.", "known_errors": "No segregation energy has been checked against a measurement. Wider or longer cells moved ten guests' energies by 0.003 eV (3%) on average, and at most by 0.019. A search with about three times the starts, and harder shakes, changed one of 32 cases drawn at random by over 0.01 eV: an interstitial H, by 0.08. None of those guests had a lone pair. Any checks and tests that are quoted were made in another program, our DFT code, on like cells. On 33 cases in semiconductors, the two programs' segregation energies differed on average by 0.005 eV (2%) in r²SCAN and 0.004 (2%) in HSE06, and at most by 0.04 of 1.5 eV.", "segregation_energy_on_the_site_nearest_the_fault's_middle_eV": {"r2SCAN": 0.015, "HSE06": 0.014, "PBEsol": 0.017}, "agreement": "The methods agree on the sign. They span 0.003, or 20% of their mean size.", "lowest_site_near_the_fault": {"height_ang": -4.52, "segregation_energy_eV": {"r2SCAN": 0.005, "HSE06": 0.006, "PBEsol": 0.009}}, "sites": [{"height_ang": -1.23, "segregation_energy_eV": {"r2SCAN": 0.015, "HSE06": 0.014, "PBEsol": 0.017}, "r2SCAN": {"without_the_guest": {"stacking": "cubic", "neighbours_ang": "4 As at 2.456"}, "neighbours_ang": "1 As at 2.431, 3 As at 2.438", "move_off_the_site_ang": 0.0, "bader_charge_e": 0.6, "gap_on_a_mesh_that_misses_the_band_edges_eV": 1.63}}, {"height_ang": 2.05, "segregation_energy_eV": {"r2SCAN": 0.008, "HSE06": 0.004, "PBEsol": 0.013}, "r2SCAN": {"without_the_guest": {"stacking": "hexagonal", "neighbours_ang": "3 As at 2.458, 1 As at 2.470"}, "neighbours_ang": "3 As at 2.437, 1 As at 2.452", "move_off_the_site_ang": 0.0, "bader_charge_e": 0.6, "gap_on_a_mesh_that_misses_the_band_edges_eV": 1.63}}, {"height_ang": -4.52, "segregation_energy_eV": {"r2SCAN": 0.005, "HSE06": 0.006, "PBEsol": 0.009}, "r2SCAN": {"without_the_guest": {"stacking": "hexagonal", "neighbours_ang": "3 As at 2.458, 1 As at 2.469"}, "neighbours_ang": "3 As at 2.437, 1 As at 2.453", "move_off_the_site_ang": 0.0, "bader_charge_e": 0.6, "gap_on_a_mesh_that_misses_the_band_edges_eV": 1.65}}, {"height_ang": 5.34, "segregation_energy_eV": {"r2SCAN": 0.015}, "r2SCAN": {"without_the_guest": {"stacking": "cubic", "neighbours_ang": "4 As at 2.457"}, "neighbours_ang": "2 As at 2.436, 2 As at 2.439", "move_off_the_site_ang": 0.01, "bader_charge_e": 0.6, "gap_on_a_mesh_that_misses_the_band_edges_eV": 1.66}}, {"height_ang": 8.61, "segregation_energy_eV": {"r2SCAN": 0.004}, "r2SCAN": {"without_the_guest": {"stacking": "cubic", "neighbours_ang": "4 As at 2.456"}, "neighbours_ang": "4 As at 2.435", "move_off_the_site_ang": 0.0, "bader_charge_e": 0.5, "gap_on_a_mesh_that_misses_the_band_edges_eV": 1.69}}, {"height_ang": -11.07, "role": "the reference", "stands_at_eV": 0.0, "r2SCAN": {"without_the_guest": {"stacking": "cubic", "neighbours_ang": "4 As at 2.456"}, "neighbours_ang": "3 As at 2.434, 1 As at 2.439", "move_off_the_site_ang": 0.01, "bader_charge_e": 0.5, "gap_on_a_mesh_that_misses_the_band_edges_eV": 1.71}}], "clean_fault_r2SCAN": {"energy_mJ_per_m2": 49.5, "expansion_along_the_normal_ang": 0.04, "volume_for_each_site_ang3": 22.85}, "perfect_crystal_r2SCAN": {"space_group": "F-43m (216)", "unstrained_cell_to_which_the_indices_refer": {"a_ang": 5.672, "b_ang": 5.672, "c_ang": 5.672, "alpha": 90.0, "beta": 90.0, "gamma": 90.0}, "bulk_modulus_at_fixed_shape_and_sites_GPa": 74, "unstrained_gap_on_its_own_denser_mesh_eV": 0.98}, "structures_r2SCAN": {"about": "The atoms are those nearest the guest, in Å from it, with z along the fault's normal.", "cell_ang": [[12.032, -6.947, 0.0], [0.0, 13.893, 0.0], [0.0, 0.0, 22.962]], "at_a_height_of_-1.23_ang": ["Zn 0.000 0.000 0.000", "As -0.002 -0.001 2.431", "As -0.002 2.296 -0.819", "As 1.988 -1.150 -0.818", "As -1.990 -1.150 -0.818", "Ga 1.974 1.140 3.272", "Ga -1.979 1.139 3.272", "Ga -0.003 -2.284 3.272", "Ga 1.972 3.471 -0.025", "Ga 3.992 -0.029 -0.025", "Ga -1.976 3.470 -0.024", "Ga 2.018 -3.448 -0.025", "Ga -3.995 -0.029 -0.025", "Ga -2.022 -3.447 -0.025", "Ga 0.000 2.322 -3.262", "Ga -2.013 -1.164 -3.261", "Ga 2.012 -1.164 -3.262", "As -0.001 -0.002 -4.098"], "at_the_reference": ["Zn 0.000 0.000 0.000", "As 1.988 1.148 -0.807", "As -0.001 -2.296 -0.807", "As -1.989 1.148 -0.806", "As -0.001 0.001 2.439", "Ga 2.018 1.166 -3.238", "Ga -0.001 -2.330 -3.238", "Ga -2.019 1.166 -3.237", "Ga 1.976 -1.140 3.277", "Ga 3.994 0.026 -0.015", "Ga -1.977 -1.141 3.277", "Ga 1.975 -3.471 -0.015", "Ga 0.000 2.283 3.277", "Ga 2.019 3.447 -0.015", "Ga -1.975 -3.472 -0.015", "Ga -3.995 0.026 -0.015", "Ga -2.020 3.447 -0.015"]}, "run_times": ["r²SCAN relaxation of the perfect crystal, in VASP (2 atoms): 119 s on 16 vCPUs (AMD EPYC).", "r²SCAN relaxation of a fault, with single points of it and of the perfect crystal, in VASP, 2 runs (14 to 32 atoms): 444 to 1,032 s each on 32 vCPUs (AMD EPYC).", "a search of a guest's sites and forms on the learned potential PET-MAD (168 atoms): 126 s on 16 vCPUs (AMD EPYC).", "r²SCAN runs of the wide cell without a guest, in VASP, 2 runs (168 atoms): 426 to 2,397 s each on 32 vCPUs (AMD EPYC).", "r²SCAN relaxation and single point of a guest at one site, in VASP, 6 runs (168 atoms): 1,447 to 2,320 s each on 32 vCPUs (AMD EPYC).", "HSE06 single points on r²SCAN's structures, in VASP, 4 runs (168 atoms): 1,623 to 2,226 s each on 32 vCPUs (AMD EPYC).", "PBEsol search for the perfect crystal's volume, in VASP (2 atoms): 22 s on 16 vCPUs (Intel Xeon).", "PBEsol single points on r²SCAN's structures, in VASP, 4 runs (168 atoms): 141 to 266 s each on 32 vCPUs (AMD EPYC, Intel Xeon)."]}